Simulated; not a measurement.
{"series": "Thermal ALD from Ti(CH3)Cl3 and AlH(CH3)2", "what_changes": "the film or its face", "about": "These values are gathered from the members' own records, and the series may have further members that aren't given here. A pair of members is compared in the methods that have both. The methods disagree on it if two put it in opposite orders, each by more than any stated margin, and it's otherwise too close to tell if one is within that margin. Signs are counted likewise. A percentage is null where the mean size is within the margin. Agreement between methods doesn't show that they're right.", "quantities": [{"quantity": "the lowest temperature at which the precursor by itself goes on depositing its metal, or a carbide, nitride, oxide or phosphide of it, in K", "methods_and_checks": ["Our own mean-field simulations of thermal ALD on one face of the film, every 25 °C from 50 to 650 °C, with rate constants from plane-wave DFT: rev-vdW-DF2's structures and vibrations, and each functional's single points. Doses are 10 Pa of the precursor for 2 s and 100 Pa of each co-reactant for 10 s. optB88-vdW is close kin to rev-vdW-DF2, and RPBE has no dispersion, which can give a molecule a false barrier to landing. The model has only the film's own surface and buries free carbon only where a quantity says so, so it can miss the decomposition that ends a real window. It assumes that by-products never return, so that an uphill cycle can run, that a dose of Si or B limits itself, and that just one layer of a compound film can react in a cycle, and mixes freely. It also assumes that H and a co-reactant's own species don't crowd the precursor's, though in DFT's layers they do. Many windows rest on that, so a note gives rev-vdW-DF2's value with shared crowding where it differs. Each cycle has its own list of steps, whose choice can change a carbon-bearing precursor's growth hundreds of times, and decide whether there is any. A full layer can jam, since a step's products need their whole size in it, which can give a false lack of growth. Growth can be very sensitive to those sizes: making one residue 7% smaller cut one cycle's a hundredfold, and giving fragments that differ only in H their own sizes, in place of one, moved some onsets by over 200 K, in several functionals alike. Growth counts as the film's where it's near its composition, the precursor doesn't go on depositing with its residues, and no one foreign solid stays favoured, with over one atom a nm² of its foreign elements on the face, through all the doses (in unlimited growth, the precursor's) of the last cycle, or of most of the last ones where they swing. One usually is after some dose, so a real film may be impure. Growth doesn't count as self-limited where a longer dose of the precursor, or of a co-reactant with Al or Zn, was found to raise the deposit steeply, to several layers. All four functionals put every checked deposition from a halide, a carbonyl or RuO4 too far uphill, by about half of its enthalpy's mean size, so a lack of growth, or etching, may be false even where they agree. This model missed our pass mark against published processes (70% of each outcome right, and temperatures within 50 K, better than guessing their median and 75% in order). So did an earlier version, whose cases guided its changes. It ran at its own doses, on flat faces, and is fitted to no case, but wasn't built blind to any. Growth counted, self-limited or not, at any temperature that the paper tried, unless one foreign solid stayed favoured. The figures are rev-vdW-DF2's. Its new cases are too few for a pass. Of 6 processes that grew the metal, it grew it in 3, but all of those are just old cases with one more dose. In 6 that grew an oxide or a nitride, it grew no metal, but nothing else either. For 7 precursors, its temperatures of decomposition were a mean 219 K from the published ones (42% of the absolute temperature; +162 K with its sign), or 120 K (23%; +40 K) if their carbon can become graphite, against 85 K for guessing their median. Many of the published ones are only upper bounds, and one is disputed. On the old cases, which are no test of the changes, it grew the metal in 19 of the 24 that did (RPBE in 4, and rev-vdW-DF2 in 2 if every adsorbate crowds every other), and wrongly in 3 of the 11 that didn't. It was off by 78 K (16%; +58 K) in 18 lowest reported temperatures of growth, against 47 K for guessing, and by 267 K (50%; +255 K) in 8 of decomposition, or 126 K (24%; +37 K) with graphite, against 86 K. Temperatures outside 50 to 650 °C count as those ends, and without graphite 9 of the 15 precursors didn't decompose below 650 °C. Most of the processes that grew the metal burn the ligands of Ru, Rh or Ir, and none confirms the model's growth from a chloride, or of a silicide or an aluminide. The model also missed our pass mark on published processes for Co, Cu, Ni, Pt, W and four nitrides, with no silicide or aluminide among them. They were listed beforehand, but the model was then changed after runs on closely related cycles, and a few weren't calculated. In rev-vdW-DF2 it grew the metal in 13 of 15 that did (7 if every adsorbate crowds every other, and 4 in RPBE), though two of those were only a Cu precursor's own decomposition. The count stayed at 13 until more of nitrogen's steps were added, which made it 14, but that came after these results had been seen, so the gain is no test. It grew the metal in just 2 of 12 more that had been set aside as poorer tests. It grew a conducting nitride in 2 of 10 that did, and only from 450 °C. Of 28 that gave an oxide, another nitride or nothing, it wrongly grew the conductor in 11 (4 with that crowding), and nothing in 14. With O₂ or O₃ as the only co-reactant, all 12 processes of Co, Cu, Ni and W really gave oxides, but it gave the metal in 7. It was off by a mean 122 K (23% of the absolute temperature; +89 K with its sign) in 11 lowest reported temperatures of growth, most of all on the nitrides, against 79 K for guessing their median. In 11 temperatures of decomposition, many only bounds and none on Cu or Ni, it was off by 264 K (51%; +264 K), or 135 K (26%; +84 K) with graphite, against 66 K. Those figures count as 650 °C the 2 that didn't grow below that, and the 7 that didn't decompose (1 with graphite)."], "members": [{"member": "Al₃Ti(110)", "note": "With shared crowding, 448 K. Any metal from the precursor by itself grows at this compound face's rates, though it would soon cover the face, so such growth may be false. The precursor's carbon has no sink in the model's main runs, so any that stays shuts the face, and limits the growth by assumption. A lack of deposition by the precursor alone, or a window's upper end, is therefore no sign that it's stable. In the other limit, if its carbon can also become graphite with no barrier, which may be too easy, the precursor alone first goes on depositing at 125 °C in rev-vdW-DF2. Only bare C atoms and chains become graphite, so any other fragments can jam the face, and delay that by over 100 K. TiCl3 leaves as fast as its vapour pressure in the model allows at 200 to 225 °C in r²SCAN+rVV10; 225 °C in optB88-vdW. That rate is an upper bound, and the pressure can be several powers of ten off, so any etching, onset or end of growth there is unsure. Near or below the simulated amounts of C*, DFT's layers rebuild the face or react, so their saturation is unsure, and a real face may go on reacting.", "r²SCAN+rVV10": 498.0, "optB88-vdW": 548.0}, {"member": "γ-TiAl(110)", "note": "No temperature can be given in rev-vdW-DF2 and optB88-vdW. With shared crowding, 523 K. Any metal from the precursor by itself grows at this compound face's rates, though it would soon cover the face, so such growth may be false. The precursor's carbon has no sink in the model's main runs, so any that stays shuts the face, and limits the growth by assumption. A lack of deposition by the precursor alone, or a window's upper end, is therefore no sign that it's stable. In the other limit, if its carbon can also become graphite with no barrier, which may be too easy, the precursor alone first goes on depositing at 175 °C in rev-vdW-DF2. Only bare C atoms and chains become graphite, so any other fragments can jam the face, and delay that by over 100 K. TiCl3 leaves as fast as its vapour pressure in the model allows at 200 °C in r²SCAN+rVV10. That rate is an upper bound, and the pressure can be several powers of ten off, so any etching, onset or end of growth there is unsure. Near or below the simulated amounts of C*, DFT's layers rebuild the face or react, so their saturation is unsure, and a real face may go on reacting."}]}, {"quantity": "the lowest temperature at which one dose of the precursor by itself leaves a C atom a nm² in broken ligands, in K", "methods_and_checks": ["Our own mean-field simulations of thermal ALD on one face of the film, every 25 °C from 50 to 650 °C, with rate constants from plane-wave DFT: rev-vdW-DF2's structures and vibrations, and each functional's single points. Doses are 10 Pa of the precursor for 2 s and 100 Pa of each co-reactant for 10 s. optB88-vdW is close kin to rev-vdW-DF2, and RPBE has no dispersion, which can give a molecule a false barrier to landing. The model has only the film's own surface and buries free carbon only where a quantity says so, so it can miss the decomposition that ends a real window. It assumes that by-products never return, so that an uphill cycle can run, that a dose of Si or B limits itself, and that just one layer of a compound film can react in a cycle, and mixes freely. It also assumes that H and a co-reactant's own species don't crowd the precursor's, though in DFT's layers they do. Many windows rest on that, so a note gives rev-vdW-DF2's value with shared crowding where it differs. Each cycle has its own list of steps, whose choice can change a carbon-bearing precursor's growth hundreds of times, and decide whether there is any. A full layer can jam, since a step's products need their whole size in it, which can give a false lack of growth. Growth can be very sensitive to those sizes: making one residue 7% smaller cut one cycle's a hundredfold, and giving fragments that differ only in H their own sizes, in place of one, moved some onsets by over 200 K, in several functionals alike. Growth counts as the film's where it's near its composition, the precursor doesn't go on depositing with its residues, and no one foreign solid stays favoured, with over one atom a nm² of its foreign elements on the face, through all the doses (in unlimited growth, the precursor's) of the last cycle, or of most of the last ones where they swing. One usually is after some dose, so a real film may be impure. Growth doesn't count as self-limited where a longer dose of the precursor, or of a co-reactant with Al or Zn, was found to raise the deposit steeply, to several layers. All four functionals put every checked deposition from a halide, a carbonyl or RuO4 too far uphill, by about half of its enthalpy's mean size, so a lack of growth, or etching, may be false even where they agree. This model missed our pass mark against published processes (70% of each outcome right, and temperatures within 50 K, better than guessing their median and 75% in order). So did an earlier version, whose cases guided its changes. It ran at its own doses, on flat faces, and is fitted to no case, but wasn't built blind to any. Growth counted, self-limited or not, at any temperature that the paper tried, unless one foreign solid stayed favoured. The figures are rev-vdW-DF2's. Its new cases are too few for a pass. Of 6 processes that grew the metal, it grew it in 3, but all of those are just old cases with one more dose. In 6 that grew an oxide or a nitride, it grew no metal, but nothing else either. For 7 precursors, its temperatures of decomposition were a mean 219 K from the published ones (42% of the absolute temperature; +162 K with its sign), or 120 K (23%; +40 K) if their carbon can become graphite, against 85 K for guessing their median. Many of the published ones are only upper bounds, and one is disputed. On the old cases, which are no test of the changes, it grew the metal in 19 of the 24 that did (RPBE in 4, and rev-vdW-DF2 in 2 if every adsorbate crowds every other), and wrongly in 3 of the 11 that didn't. It was off by 78 K (16%; +58 K) in 18 lowest reported temperatures of growth, against 47 K for guessing, and by 267 K (50%; +255 K) in 8 of decomposition, or 126 K (24%; +37 K) with graphite, against 86 K. Temperatures outside 50 to 650 °C count as those ends, and without graphite 9 of the 15 precursors didn't decompose below 650 °C. Most of the processes that grew the metal burn the ligands of Ru, Rh or Ir, and none confirms the model's growth from a chloride, or of a silicide or an aluminide. The model also missed our pass mark on published processes for Co, Cu, Ni, Pt, W and four nitrides, with no silicide or aluminide among them. They were listed beforehand, but the model was then changed after runs on closely related cycles, and a few weren't calculated. In rev-vdW-DF2 it grew the metal in 13 of 15 that did (7 if every adsorbate crowds every other, and 4 in RPBE), though two of those were only a Cu precursor's own decomposition. The count stayed at 13 until more of nitrogen's steps were added, which made it 14, but that came after these results had been seen, so the gain is no test. It grew the metal in just 2 of 12 more that had been set aside as poorer tests. It grew a conducting nitride in 2 of 10 that did, and only from 450 °C. Of 28 that gave an oxide, another nitride or nothing, it wrongly grew the conductor in 11 (4 with that crowding), and nothing in 14. With O₂ or O₃ as the only co-reactant, all 12 processes of Co, Cu, Ni and W really gave oxides, but it gave the metal in 7. It was off by a mean 122 K (23% of the absolute temperature; +89 K with its sign) in 11 lowest reported temperatures of growth, most of all on the nitrides, against 79 K for guessing their median. In 11 temperatures of decomposition, many only bounds and none on Cu or Ni, it was off by 264 K (51%; +264 K), or 135 K (26%; +84 K) with graphite, against 66 K. Those figures count as 650 °C the 2 that didn't grow below that, and the 7 that didn't decompose (1 with graphite)."], "members": [{"member": "Al₃Ti(110)", "note": "None up to 923 K in RPBE. Any metal from the precursor by itself grows at this compound face's rates, though it would soon cover the face, so such growth may be false. The precursor's carbon has no sink in the model's main runs, so any that stays shuts the face, and limits the growth by assumption. A lack of deposition by the precursor alone, or a window's upper end, is therefore no sign that it's stable. In the other limit, if its carbon can also become graphite with no barrier, which may be too easy, the precursor alone first goes on depositing at 125 °C in rev-vdW-DF2. Only bare C atoms and chains become graphite, so any other fragments can jam the face, and delay that by over 100 K. TiCl3 leaves as fast as its vapour pressure in the model allows at 200 to 225 °C in r²SCAN+rVV10; 225 °C in optB88-vdW. That rate is an upper bound, and the pressure can be several powers of ten off, so any etching, onset or end of growth there is unsure. Near or below the simulated amounts of C*, DFT's layers rebuild the face or react, so their saturation is unsure, and a real face may go on reacting."}, {"member": "γ-TiAl(110)", "note": "Any metal from the precursor by itself grows at this compound face's rates, though it would soon cover the face, so such growth may be false. The precursor's carbon has no sink in the model's main runs, so any that stays shuts the face, and limits the growth by assumption. A lack of deposition by the precursor alone, or a window's upper end, is therefore no sign that it's stable. In the other limit, if its carbon can also become graphite with no barrier, which may be too easy, the precursor alone first goes on depositing at 175 °C in rev-vdW-DF2. Only bare C atoms and chains become graphite, so any other fragments can jam the face, and delay that by over 100 K. TiCl3 leaves as fast as its vapour pressure in the model allows at 200 °C in r²SCAN+rVV10. That rate is an upper bound, and the pressure can be several powers of ten off, so any etching, onset or end of growth there is unsure. Near or below the simulated amounts of C*, DFT's layers rebuild the face or react, so their saturation is unsure, and a real face may go on reacting."}]}, {"quantity": "the lowest temperature at which the precursor by itself goes on depositing if its carbon can also become graphite with no barrier, in K", "methods_and_checks": ["Our own mean-field simulations of thermal ALD on one face of the film, every 25 °C from 50 to 650 °C, with rate constants from plane-wave DFT: rev-vdW-DF2's structures and vibrations, and each functional's single points. Doses are 10 Pa of the precursor for 2 s and 100 Pa of each co-reactant for 10 s. optB88-vdW is close kin to rev-vdW-DF2, and RPBE has no dispersion, which can give a molecule a false barrier to landing. The model has only the film's own surface and buries free carbon only where a quantity says so, so it can miss the decomposition that ends a real window. It assumes that by-products never return, so that an uphill cycle can run, that a dose of Si or B limits itself, and that just one layer of a compound film can react in a cycle, and mixes freely. It also assumes that H and a co-reactant's own species don't crowd the precursor's, though in DFT's layers they do. Many windows rest on that, so a note gives rev-vdW-DF2's value with shared crowding where it differs. Each cycle has its own list of steps, whose choice can change a carbon-bearing precursor's growth hundreds of times, and decide whether there is any. A full layer can jam, since a step's products need their whole size in it, which can give a false lack of growth. Growth can be very sensitive to those sizes: making one residue 7% smaller cut one cycle's a hundredfold, and giving fragments that differ only in H their own sizes, in place of one, moved some onsets by over 200 K, in several functionals alike. Growth counts as the film's where it's near its composition, the precursor doesn't go on depositing with its residues, and no one foreign solid stays favoured, with over one atom a nm² of its foreign elements on the face, through all the doses (in unlimited growth, the precursor's) of the last cycle, or of most of the last ones where they swing. One usually is after some dose, so a real film may be impure. Growth doesn't count as self-limited where a longer dose of the precursor, or of a co-reactant with Al or Zn, was found to raise the deposit steeply, to several layers. All four functionals put every checked deposition from a halide, a carbonyl or RuO4 too far uphill, by about half of its enthalpy's mean size, so a lack of growth, or etching, may be false even where they agree. This model missed our pass mark against published processes (70% of each outcome right, and temperatures within 50 K, better than guessing their median and 75% in order). So did an earlier version, whose cases guided its changes. It ran at its own doses, on flat faces, and is fitted to no case, but wasn't built blind to any. Growth counted, self-limited or not, at any temperature that the paper tried, unless one foreign solid stayed favoured. The figures are rev-vdW-DF2's. Its new cases are too few for a pass. Of 6 processes that grew the metal, it grew it in 3, but all of those are just old cases with one more dose. In 6 that grew an oxide or a nitride, it grew no metal, but nothing else either. For 7 precursors, its temperatures of decomposition were a mean 219 K from the published ones (42% of the absolute temperature; +162 K with its sign), or 120 K (23%; +40 K) if their carbon can become graphite, against 85 K for guessing their median. Many of the published ones are only upper bounds, and one is disputed. On the old cases, which are no test of the changes, it grew the metal in 19 of the 24 that did (RPBE in 4, and rev-vdW-DF2 in 2 if every adsorbate crowds every other), and wrongly in 3 of the 11 that didn't. It was off by 78 K (16%; +58 K) in 18 lowest reported temperatures of growth, against 47 K for guessing, and by 267 K (50%; +255 K) in 8 of decomposition, or 126 K (24%; +37 K) with graphite, against 86 K. Temperatures outside 50 to 650 °C count as those ends, and without graphite 9 of the 15 precursors didn't decompose below 650 °C. Most of the processes that grew the metal burn the ligands of Ru, Rh or Ir, and none confirms the model's growth from a chloride, or of a silicide or an aluminide. The model also missed our pass mark on published processes for Co, Cu, Ni, Pt, W and four nitrides, with no silicide or aluminide among them. They were listed beforehand, but the model was then changed after runs on closely related cycles, and a few weren't calculated. In rev-vdW-DF2 it grew the metal in 13 of 15 that did (7 if every adsorbate crowds every other, and 4 in RPBE), though two of those were only a Cu precursor's own decomposition. The count stayed at 13 until more of nitrogen's steps were added, which made it 14, but that came after these results had been seen, so the gain is no test. It grew the metal in just 2 of 12 more that had been set aside as poorer tests. It grew a conducting nitride in 2 of 10 that did, and only from 450 °C. Of 28 that gave an oxide, another nitride or nothing, it wrongly grew the conductor in 11 (4 with that crowding), and nothing in 14. With O₂ or O₃ as the only co-reactant, all 12 processes of Co, Cu, Ni and W really gave oxides, but it gave the metal in 7. It was off by a mean 122 K (23% of the absolute temperature; +89 K with its sign) in 11 lowest reported temperatures of growth, most of all on the nitrides, against 79 K for guessing their median. In 11 temperatures of decomposition, many only bounds and none on Cu or Ni, it was off by 264 K (51%; +264 K), or 135 K (26%; +84 K) with graphite, against 66 K. Those figures count as 650 °C the 2 that didn't grow below that, and the 7 that didn't decompose (1 with graphite)."], "members": [{"member": "Al₃Ti(110)", "note": "Any metal from the precursor by itself grows at this compound face's rates, though it would soon cover the face, so such growth may be false. The precursor's carbon has no sink in the model's main runs, so any that stays shuts the face, and limits the growth by assumption. A lack of deposition by the precursor alone, or a window's upper end, is therefore no sign that it's stable. In the other limit, if its carbon can also become graphite with no barrier, which may be too easy, the precursor alone first goes on depositing at 125 °C in rev-vdW-DF2. Only bare C atoms and chains become graphite, so any other fragments can jam the face, and delay that by over 100 K. TiCl3 leaves as fast as its vapour pressure in the model allows at 200 to 225 °C in r²SCAN+rVV10; 225 °C in optB88-vdW. That rate is an upper bound, and the pressure can be several powers of ten off, so any etching, onset or end of growth there is unsure. Near or below the simulated amounts of C*, DFT's layers rebuild the face or react, so their saturation is unsure, and a real face may go on reacting."}, {"member": "γ-TiAl(110)", "note": "With shared crowding, 498 K. Any metal from the precursor by itself grows at this compound face's rates, though it would soon cover the face, so such growth may be false. The precursor's carbon has no sink in the model's main runs, so any that stays shuts the face, and limits the growth by assumption. A lack of deposition by the precursor alone, or a window's upper end, is therefore no sign that it's stable. In the other limit, if its carbon can also become graphite with no barrier, which may be too easy, the precursor alone first goes on depositing at 175 °C in rev-vdW-DF2. Only bare C atoms and chains become graphite, so any other fragments can jam the face, and delay that by over 100 K. TiCl3 leaves as fast as its vapour pressure in the model allows at 200 °C in r²SCAN+rVV10. That rate is an upper bound, and the pressure can be several powers of ten off, so any etching, onset or end of growth there is unsure. Near or below the simulated amounts of C*, DFT's layers rebuild the face or react, so their saturation is unsure, and a real face may go on reacting.", "rev-vdW-DF2": 448.0, "optB88-vdW": 448.0}]}, {"quantity": "the width of the film's window of self-limited growth up to 400 °C, in K (25 for each temperature in it)", "methods_and_checks": ["Our own mean-field simulations of thermal ALD on one face of the film, every 25 °C from 50 to 650 °C, with rate constants from plane-wave DFT: rev-vdW-DF2's structures and vibrations, and each functional's single points. Doses are 10 Pa of the precursor for 2 s and 100 Pa of each co-reactant for 10 s. optB88-vdW is close kin to rev-vdW-DF2, and RPBE has no dispersion, which can give a molecule a false barrier to landing. The model has only the film's own surface and buries free carbon only where a quantity says so, so it can miss the decomposition that ends a real window. It assumes that by-products never return, so that an uphill cycle can run, that a dose of Si or B limits itself, and that just one layer of a compound film can react in a cycle, and mixes freely. It also assumes that H and a co-reactant's own species don't crowd the precursor's, though in DFT's layers they do. Many windows rest on that, so a note gives rev-vdW-DF2's value with shared crowding where it differs. Each cycle has its own list of steps, whose choice can change a carbon-bearing precursor's growth hundreds of times, and decide whether there is any. A full layer can jam, since a step's products need their whole size in it, which can give a false lack of growth. Growth can be very sensitive to those sizes: making one residue 7% smaller cut one cycle's a hundredfold, and giving fragments that differ only in H their own sizes, in place of one, moved some onsets by over 200 K, in several functionals alike. Growth counts as the film's where it's near its composition, the precursor doesn't go on depositing with its residues, and no one foreign solid stays favoured, with over one atom a nm² of its foreign elements on the face, through all the doses (in unlimited growth, the precursor's) of the last cycle, or of most of the last ones where they swing. One usually is after some dose, so a real film may be impure. Growth doesn't count as self-limited where a longer dose of the precursor, or of a co-reactant with Al or Zn, was found to raise the deposit steeply, to several layers. All four functionals put every checked deposition from a halide, a carbonyl or RuO4 too far uphill, by about half of its enthalpy's mean size, so a lack of growth, or etching, may be false even where they agree. This model missed our pass mark against published processes (70% of each outcome right, and temperatures within 50 K, better than guessing their median and 75% in order). So did an earlier version, whose cases guided its changes. It ran at its own doses, on flat faces, and is fitted to no case, but wasn't built blind to any. Growth counted, self-limited or not, at any temperature that the paper tried, unless one foreign solid stayed favoured. The figures are rev-vdW-DF2's. Its new cases are too few for a pass. Of 6 processes that grew the metal, it grew it in 3, but all of those are just old cases with one more dose. In 6 that grew an oxide or a nitride, it grew no metal, but nothing else either. For 7 precursors, its temperatures of decomposition were a mean 219 K from the published ones (42% of the absolute temperature; +162 K with its sign), or 120 K (23%; +40 K) if their carbon can become graphite, against 85 K for guessing their median. Many of the published ones are only upper bounds, and one is disputed. On the old cases, which are no test of the changes, it grew the metal in 19 of the 24 that did (RPBE in 4, and rev-vdW-DF2 in 2 if every adsorbate crowds every other), and wrongly in 3 of the 11 that didn't. It was off by 78 K (16%; +58 K) in 18 lowest reported temperatures of growth, against 47 K for guessing, and by 267 K (50%; +255 K) in 8 of decomposition, or 126 K (24%; +37 K) with graphite, against 86 K. Temperatures outside 50 to 650 °C count as those ends, and without graphite 9 of the 15 precursors didn't decompose below 650 °C. Most of the processes that grew the metal burn the ligands of Ru, Rh or Ir, and none confirms the model's growth from a chloride, or of a silicide or an aluminide. The model also missed our pass mark on published processes for Co, Cu, Ni, Pt, W and four nitrides, with no silicide or aluminide among them. They were listed beforehand, but the model was then changed after runs on closely related cycles, and a few weren't calculated. In rev-vdW-DF2 it grew the metal in 13 of 15 that did (7 if every adsorbate crowds every other, and 4 in RPBE), though two of those were only a Cu precursor's own decomposition. The count stayed at 13 until more of nitrogen's steps were added, which made it 14, but that came after these results had been seen, so the gain is no test. It grew the metal in just 2 of 12 more that had been set aside as poorer tests. It grew a conducting nitride in 2 of 10 that did, and only from 450 °C. Of 28 that gave an oxide, another nitride or nothing, it wrongly grew the conductor in 11 (4 with that crowding), and nothing in 14. With O₂ or O₃ as the only co-reactant, all 12 processes of Co, Cu, Ni and W really gave oxides, but it gave the metal in 7. It was off by a mean 122 K (23% of the absolute temperature; +89 K with its sign) in 11 lowest reported temperatures of growth, most of all on the nitrides, against 79 K for guessing their median. In 11 temperatures of decomposition, many only bounds and none on Cu or Ni, it was off by 264 K (51%; +264 K), or 135 K (26%; +84 K) with graphite, against 66 K. Those figures count as 650 °C the 2 that didn't grow below that, and the 7 that didn't decompose (1 with graphite)."], "members": [{"member": "Al₃Ti(110)", "note": "Any metal from the precursor by itself grows at this compound face's rates, though it would soon cover the face, so such growth may be false. The precursor's carbon has no sink in the model's main runs, so any that stays shuts the face, and limits the growth by assumption. A lack of deposition by the precursor alone, or a window's upper end, is therefore no sign that it's stable. In the other limit, if its carbon can also become graphite with no barrier, which may be too easy, the precursor alone first goes on depositing at 125 °C in rev-vdW-DF2. Only bare C atoms and chains become graphite, so any other fragments can jam the face, and delay that by over 100 K. TiCl3 leaves as fast as its vapour pressure in the model allows at 200 to 225 °C in r²SCAN+rVV10; 225 °C in optB88-vdW. That rate is an upper bound, and the pressure can be several powers of ten off, so any etching, onset or end of growth there is unsure. In rev-vdW-DF2 at 125 to 350 °C a dose converts or removes nearly all of the main solid in the one layer within reach, so with a deeper reach it might go on. Near or below the simulated amounts of C*, DFT's layers rebuild the face or react, so their saturation is unsure, and a real face may go on reacting.", "rev-vdW-DF2": 0.0, "r²SCAN+rVV10": 0.0, "optB88-vdW": 0.0, "RPBE": 0.0}, {"member": "γ-TiAl(110)", "note": "Any metal from the precursor by itself grows at this compound face's rates, though it would soon cover the face, so such growth may be false. The precursor's carbon has no sink in the model's main runs, so any that stays shuts the face, and limits the growth by assumption. A lack of deposition by the precursor alone, or a window's upper end, is therefore no sign that it's stable. In the other limit, if its carbon can also become graphite with no barrier, which may be too easy, the precursor alone first goes on depositing at 175 °C in rev-vdW-DF2. Only bare C atoms and chains become graphite, so any other fragments can jam the face, and delay that by over 100 K. TiCl3 leaves as fast as its vapour pressure in the model allows at 200 to 250 °C in r²SCAN+rVV10. That rate is an upper bound, and the pressure can be several powers of ten off, so any etching, onset or end of growth there is unsure. In rev-vdW-DF2 at 175 to 350 °C a dose converts or removes nearly all of the main solid in the one layer within reach, so with a deeper reach it might go on. Near or below the simulated amounts of C*, DFT's layers rebuild the face or react, so their saturation is unsure, and a real face may go on reacting.", "rev-vdW-DF2": 0.0, "r²SCAN+rVV10": 0.0, "optB88-vdW": 0.0, "RPBE": 0.0}], "agreement": {"margin": 25.0, "all methods but RPBE": {"on_each_member's_sign": {"agree": 0, "disagree": 0, "too_close_to_tell": 2}, "on_each_pair's_order": {"agree": 0, "disagree": 0, "too_close_to_tell": 1}}, "all methods": {"on_each_member's_sign": {"agree": 0, "disagree": 0, "too_close_to_tell": 2}, "on_each_pair's_order": {"agree": 0, "disagree": 0, "too_close_to_tell": 1}}, "r²SCAN+rVV10 against rev-vdW-DF2": {"on_each_member's_sign": {"agree": 0, "disagree": 0, "too_close_to_tell": 2}, "on_each_pair's_order": {"agree": 0, "disagree": 0, "too_close_to_tell": 1}, "mean_difference": 0.0, "mean_absolute_difference_as_percent_of_the_mean_size": null, "mean_absolute_difference_in_changes_between_members_as_percent_of_their_mean_size": null}, "optB88-vdW against rev-vdW-DF2": {"on_each_member's_sign": {"agree": 0, "disagree": 0, "too_close_to_tell": 2}, "on_each_pair's_order": {"agree": 0, "disagree": 0, "too_close_to_tell": 1}, "mean_difference": 0.0, "mean_absolute_difference_as_percent_of_the_mean_size": null, "mean_absolute_difference_in_changes_between_members_as_percent_of_their_mean_size": null}, "RPBE against rev-vdW-DF2": {"on_each_member's_sign": {"agree": 0, "disagree": 0, "too_close_to_tell": 2}, "on_each_pair's_order": {"agree": 0, "disagree": 0, "too_close_to_tell": 1}, "mean_difference": 0.0, "mean_absolute_difference_as_percent_of_the_mean_size": null, "mean_absolute_difference_in_changes_between_members_as_percent_of_their_mean_size": null}}}]}